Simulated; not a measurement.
{"material": "P-4m2 HgCdTe₂(100) [zincblende (110)] on P2₁/c La₂SiO₅(010)", "family": "junctions of semiconductors and insulators", "design": {"substrate": "La2SiO5", "film": "HgCdTe2", "fit": 1}, "method": "One abrupt interface between two stoichiometric slabs in vacuum, at 0 K, with the film strained to the substrate. Indices are on the axes of each space group's standard setting. Each crystal was relaxed beforehand in r²SCAN+rVV10 in VASP. The learned potential PET-MAD ranked its faces and endings, and with D3 chose the arrangement, and but for magnetic metals and some other magnets set the film's thinning and inner displacements and each slab's far face, which DFT holds as they are. r²SCAN+rVV10 in our DFT code (PAW, 480 eV, dipole correction) relaxed up to 6 Å on each side of the interface, and the same atoms of each slab alone, for up to three pairs of endings. The values are those of the pair with the highest work of separation less the cost of its two cuts, which is the potential's less what the bare slabs gain in DFT. Band edges are those of the unstrained bulk crystals in HSE06, plus any spin–orbit shift from r²SCAN in VASP, lined up by the atoms' potentials in each slab's middle, and followed to the interface along any field there.", "check_against_measurements": {"summary": "The valence offsets were compared with published measurements on 103 pairs, whatever face was measured, and the conduction offsets on 40, many of them derived from measured gaps. They were 0.91 and 0.93 eV off (root mean square). Half of the valence offsets were within 0.38 eV, but 19 missed by over 1 eV, and the worst by 3.9 eV. Sorted afterwards, those with a face that is said to be made neutral by a partly filled plane, or with a warning of a field, did no better than predicting no change, and those with a gap of over 6 eV were about 1.2 eV off. The work and the dipole are unchecked. About a fifth of the library was added after this comparison: most of its magnets, ordered alloys and semimetals, every crystal of over 24 atoms, and those with Pr, Nd or a noble gas.", "properties": {"valence offset": {"bar": "missed, with a mean error in a change of 0.92 eV, against a bar of 0.35 and 1.76 for predicting no change", "least_change_taken_as_resolved": "0.95 eV"}, "conduction offset": {"bar": "missed, with a mean error in a change of 0.70 eV, against a bar of 0.35 and 1.42 for predicting no change", "least_change_taken_as_resolved": "0.95 eV"}}}, "warnings": ["Spin–orbit coupling may close or invert HgCdTe₂'s gap, which these edges don't allow for, so they may be out by a few tenths of an eV.", "Under this face, HgCdTe₂'s ordered cell has planes with unlike shares of Hg and Cd, where a random alloy's are alike. So its bare levels and the values belong to this ordering and ending, and needn't be the alloy's.", "Only those faces of La₂SiO₅ that have small cells were tried, so it may have one of lower energy.", "HgCdTe₂ is a small ordered cell, which stands for a crystal whose mixed atoms are usually disordered. Its gap and band edges may differ from a random one's by a few tenths of an eV.", "Nothing tests how far the two crystals would react in time, or whether this interface could be grown. Other faces, endings or oxygen contents can give very different values."], "caution": "Some of these results are doubtful; see the notes after them.", "substrate": {"formula": "La2SiO5", "space_group": "P2_1/c", "lattice_lengths_A": [9.279, 7.502, 7.012], "face": "(010)", "cells_in_the_ending": 1, "outer_planes_before_relaxing": "O, La₂O₂ at 0.8 Å, SiO at 1.3 Å, O at 1.6 Å", "on_the_relaxed_bare_face": "each element's outermost atom lies at a depth of 0.0 Å for O, 0.9 Å for La and 1.2 Å for Si", "hse06_gap_eV": 6.24, "r2scan_rvv10_gap_without_spin_orbit_coupling_eV": 5.07, "spin_orbit_coupling_included": true, "bare_ionisation_energy_eV": 6.88, "bare_electron_affinity_eV": 0.64}, "film": {"formula": "HgCdTe2", "space_group": "P-4m2", "lattice_lengths_A": [4.609, 4.609, 6.555], "face": "(100)", "cells_in_the_ending": 1, "outer_planes_before_relaxing": "CdTe, HgTe at 2.3 Å", "on_the_relaxed_bare_face": "each element's outermost atom lies at a depth of 0.0 Å for Te, 0.8 Å for Cd and 2.4 Å for Hg", "note": "The lattice lengths are the unstrained crystal's, and the bare levels the strained film's.", "hse06_gap_eV": 0.43, "r2scan_rvv10_gap_without_spin_orbit_coupling_eV": 0.29, "spin_orbit_coupling_included": true, "bare_ionisation_energy_eV": 5.11, "bare_electron_affinity_eV": 4.68}, "fit": "4 cells of HgCdTe₂(100) on 2 of La₂SiO₅(010), with [010] along [100], in 123.3 Å² and 240 atoms; the film is strained by +1.7% and +0.3% in the plane and −0.9% along its normal", "values": {"valence_offset_eV": 3.04, "conduction_offset_eV": -2.77, "work_of_separation_J_per_m2": 0.7, "shortest_distance_across_A": 2.25, "interface_dipole_eV": 1.27, "alignment": "straddling (type I), with the lower conduction edge in HgCdTe₂ and the higher valence edge in HgCdTe₂"}, "standard_errors": {}, "definitions": {"valence_offset_eV": "The film's valence edge less the substrate's.", "conduction_offset_eV": "The film's conduction edge less the substrate's.", "work_of_separation_J_per_m2": "The energy to part the interface into two relaxed slabs, with the film still strained.", "shortest_distance_across_A": "The shortest distance between an atom of the substrate and one of the film.", "interface_dipole_eV": "How far joining raises the film's levels against the substrate's, from where a common vacuum level puts them."}, "search": ["the learned potential PET-MAD, with D3's dispersion, relaxed 32 placings of 2 pairs of endings, and has a work of separation of 0.73 J/m² for this one", "La₂SiO₅ ends, before relaxing and in one cell of its face, in O, La₂O₂ at 0.8 Å, SiO at 1.3 Å, O at 1.6 Å", "HgCdTe₂ ends, before relaxing and in one cell of its face, in CdTe, HgTe at 2.3 Å", "HgCdTe₂'s indices are on its ordered cell's axes, and its (100) is the (110) face of its parent zincblende"], "other_endings": ["in the same DFT with HgCdTe₂ ending in HgTe, CdTe at 2.3 Å, which ranks 0.21 J/m² behind: valence offset +2.43 eV, conduction offset −3.38 eV, dipole +0.77 eV and work of separation 0.49 J/m², with a bare ionisation energy of 5.22 eV for HgCdTe₂ and Hg–O nearest across (its joined cell's furthest atom, of Hg, moved 0.96 Å)"], "bonding": "shortest distance across 2.25 Å (Cd–O, the film's atom first); contacts within 1.17 times their covalent radii and 0.7 Å of both atoms' shortest: Cd–O 4.1 per nm² at 2.25–2.39 Å, Te–La 5.7 per nm² at 3.29–4.01 Å", "structure": {"cell_A": [[-2.962, 8.794, 0.0], [-14.023, 0.0, 0.0], [0.0, 0.0, 53.76]], "symbols": "O La O O La Si O O O O Si La O O La O O La O O La Si O O O O Si La O O La O O La O O La Si O O O O Si La O O La O O La O O La Si O O O O Si La O O La O O La O O La Si O O O O Si La O O La O O La O O La Si O O O O Si La O O La O O La O O La Si O O O O Si La O O La O O La O O La Si O O O O Si La O O La O O La O O La Si O O O O Si La O O La O O La O O La Si O O O O Si La O O La O Hg Te Cd Te Hg Te Cd Te Hg Te Cd Te Hg Te Cd Te Hg Te Cd Te Hg Te Cd Te Hg Te Cd Te Hg Te Cd Te Hg Te Cd Te Hg Te Cd Te Hg Te Cd Te Hg Te Cd Te Hg Te Cd Te Hg Te Cd Te Hg Te Cd Te Hg Te Cd Te Hg Te Cd Te Hg Te Cd Te Hg Te Cd Te Hg Te Cd Te", "substrate_atoms": 160, "positions_from_the_learned_potential_A": [[-7.29, 3.74, 6.63], [-6.09, 5.48, 7.67], [-14.21, 1.08, 7.41], [-5.99, 7.81, 7.42], [-8.11, 8.63, 7.47], [-7.39, 2.65, 7.78], [-8.26, 6.3, 7.86], [-3.75, 5.42, 8.21], [-6.21, 3.13, 8.84], [-1.72, 2.62, 8.78], [-2.46, 6.11, 8.93], [-1.85, 0.14, 9.11], [-4.22, 0.94, 9.23], [-9.67, 7.7, 9.34], [-3.92, 3.39, 9.62], [-2.1, 5.21, 10.23], [-5.68, 5.25, 10.27], [-7.49, 3.4, 10.99], [-6.06, 7.77, 11.12], [-0.67, 1.0, 11.15], [-5.44, 0.08, 11.17], [-5.89, 6.2, 11.54], [-5.29, 2.57, 11.6], [-2.82, 3.19, 11.86], [-7.14, 5.59, 12.4], [-4.66, 6.22, 12.65], [-4.1, 2.63, 12.71], [-4.57, 8.69, 13.06], [-9.31, 7.8, 13.07], [-3.9, 1.05, 13.12], [-2.47, 5.37, 13.28], [-4.34, 3.58, 13.98], [-7.84, 3.58, 14.02], [-5.97, 5.37, 14.72], [-0.39, 1.05, 14.88], [-5.81, 7.8, 14.93], [-8.07, 8.69, 14.94], [-7.6, 2.63, 15.29], [-8.17, 6.22, 15.34], [-3.64, 5.59, 15.59], [-6.34, 3.2, 16.15], [-1.8, 2.58, 16.4], [-2.37, 6.17, 16.46], [-1.9, 0.1, 16.81], [-4.17, 0.99, 16.82], [-9.58, 7.74, 16.87], [-4.0, 3.42, 17.03], [-2.13, 5.21, 17.73], [-5.64, 5.21, 17.77], [-7.51, 3.42, 18.47], [-6.07, 7.74, 18.63], [-0.66, 0.99, 18.68], [-5.41, 0.1, 18.69], [-5.88, 6.17, 19.04], [-5.31, 2.58, 19.09], [-2.83, 3.2, 19.34], [-7.13, 5.52, 19.92], [-4.67, 6.23, 20.14], [-4.09, 2.62, 20.2], [-4.56, 8.74, 20.63], [-9.34, 7.86, 20.6], [-3.91, 1.06, 20.61], [-2.49, 5.44, 20.76], [-4.31, 3.62, 21.43], [-8.33, 3.65, 22.21], [-6.03, 5.42, 22.22], [-0.46, 1.11, 22.44], [-5.74, 7.77, 22.46], [-8.08, 8.79, 22.53], [-7.49, 2.66, 23.2], [-8.19, 6.4, 22.84], [-3.69, 5.7, 22.98], [-6.06, 3.37, 23.51], [-1.22, 2.32, 24.6], [-2.43, 6.29, 23.85], [-4.84, 8.74, 24.39], [-3.71, 1.17, 23.85], [-9.62, 7.77, 24.51], [-3.55, 3.38, 24.02], [-2.23, 5.27, 25.06], [-14.3, 3.74, 6.63], [-13.11, 5.48, 7.67], [-7.19, 1.08, 7.41], [-13.0, 7.81, 7.42], [-15.13, 8.63, 7.47], [-14.4, 2.65, 7.78], [-15.27, 6.3, 7.86], [-10.76, 5.42, 8.21], [-13.22, 3.13, 8.84], [-8.73, 2.62, 8.78], [-9.47, 6.11, 8.93], [-8.86, 0.14, 9.11], [-11.23, 0.94, 9.23], [-2.66, 7.7, 9.34], [-10.93, 3.39, 9.62], [-9.12, 5.21, 10.23], [-12.69, 5.25, 10.27], [-14.5, 3.4, 10.99], [-13.08, 7.77, 11.12], [-7.68, 1.0, 11.15], [-12.45, 0.08, 11.17], [-12.9, 6.2, 11.54], [-12.31, 2.57, 11.6], [-9.83, 3.19, 11.86], [-14.15, 5.59, 12.4], [-11.68, 6.22, 12.65], [-11.11, 2.63, 12.71], [-11.58, 8.69, 13.06], [-16.33, 7.8, 13.07], [-10.91, 1.05, 13.12], [-9.48, 5.37, 13.28], [-11.35, 3.58, 13.98], [-14.85, 3.58, 14.02], [-12.98, 5.37, 14.72], [-7.41, 1.05, 14.88], [-12.82, 7.8, 14.93], [-15.08, 8.69, 14.94], [-14.61, 2.63, 15.29], [-15.18, 6.22, 15.34], [-10.65, 5.59, 15.59], [-13.35, 3.2, 16.15], [-8.82, 2.58, 16.4], [-9.38, 6.17, 16.46], [-8.91, 0.1, 16.81], [-11.18, 0.99, 16.82], [-16.59, 7.74, 16.87], [-11.01, 3.42, 17.03], [-9.14, 5.21, 17.73], [-12.65, 5.21, 17.77], [-14.52, 3.42, 18.47], [-13.09, 7.74, 18.63], [-7.67, 0.99, 18.68], [-12.42, 0.1, 18.69], [-12.89, 6.17, 19.04], [-12.32, 2.58, 19.09], [-9.84, 3.2, 19.34], [-14.13, 5.51, 19.93], [-11.69, 6.25, 20.16], [-11.1, 2.63, 20.2], [-11.59, 8.77, 20.68], [-16.32, 7.85, 20.59], [-10.94, 1.05, 20.56], [-9.51, 5.45, 20.79], [-11.31, 3.66, 21.41], [-1.29, 3.66, 22.25], [-13.04, 5.4, 22.25], [-7.37, 1.14, 22.55], [-12.71, 7.68, 22.52], [-12.15, 0.03, 22.54], [-14.49, 2.59, 23.15], [-15.21, 6.37, 22.77], [-10.65, 5.73, 23.03], [-12.99, 3.1, 23.44], [-8.3, 2.39, 24.62], [-9.38, 6.24, 23.96], [-8.91, 0.0, 24.4], [-10.43, 1.27, 23.35], [-2.65, 7.83, 24.27], [-10.58, 3.36, 23.95], [-9.16, 5.08, 25.03], [-10.93, 5.53, 46.35], [-2.67, 5.95, 47.13], [-15.29, 6.45, 44.73], [-12.99, 4.79, 44.64], [-11.34, 5.37, 42.38], [-2.77, 5.91, 42.37], [-15.23, 6.5, 40.09], [-12.94, 4.83, 40.09], [-11.34, 5.37, 37.81], [-2.77, 5.91, 37.81], [-15.23, 6.5, 35.53], [-12.94, 4.83, 35.53], [-11.34, 5.37, 33.25], [-2.77, 5.91, 33.24], [-15.23, 6.5, 30.96], [-12.94, 4.83, 30.96], [-11.33, 5.45, 28.72], [-2.82, 5.88, 28.78], [-15.17, 6.43, 26.67], [-12.69, 5.17, 26.2], [-9.45, 1.13, 46.35], [-1.18, 1.56, 47.13], [-13.81, 2.06, 44.73], [-11.51, 0.39, 44.64], [-9.86, 0.97, 42.38], [-1.29, 1.51, 42.37], [-13.75, 2.11, 40.09], [-11.46, 0.44, 40.09], [-9.86, 0.97, 37.81], [-1.29, 1.51, 37.81], [-13.75, 2.11, 35.53], [-11.46, 0.44, 35.53], [-9.86, 0.97, 33.25], [-1.29, 1.51, 33.24], [-13.75, 2.11, 30.96], [-11.46, 0.44, 30.96], [-9.96, 1.06, 28.64], [-1.24, 1.56, 28.57], [-13.75, 2.57, 26.37], [-11.62, 0.5, 26.42], [-4.66, 7.73, 46.35], [-10.42, 8.15, 47.13], [-9.02, 8.65, 44.73], [-6.72, 6.99, 44.64], [-5.07, 7.57, 42.38], [-10.52, 8.11, 42.37], [-8.96, 8.7, 40.09], [-6.67, 7.03, 40.09], [-5.07, 7.57, 37.81], [-10.52, 8.11, 37.81], [-8.96, 8.7, 35.53], [-6.67, 7.03, 35.53], [-5.07, 7.57, 33.25], [-10.52, 8.11, 33.24], [-8.96, 8.7, 30.96], [-6.67, 7.03, 30.96], [-5.08, 7.6, 28.68], [-10.55, 8.17, 28.61], [-8.6, 8.44, 26.57], [-6.43, 6.7, 26.35], [-3.18, 3.33, 46.35], [-8.94, 3.75, 47.13], [-7.54, 4.26, 44.73], [-5.24, 2.59, 44.64], [-3.59, 3.17, 42.38], [-9.04, 3.71, 42.37], [-7.48, 4.31, 40.09], [-5.19, 2.64, 40.09], [-3.59, 3.17, 37.81], [-9.04, 3.71, 37.81], [-7.48, 4.31, 35.53], [-5.19, 2.64, 35.53], [-3.59, 3.17, 33.25], [-9.04, 3.71, 33.24], [-7.48, 4.31, 30.96], [-5.19, 2.64, 30.96], [-3.58, 3.15, 28.71], [-9.08, 3.74, 28.69], [-7.63, 4.0, 26.28], [-5.28, 2.45, 26.64]], "relaxed_positions_A": [[-7.29, 3.74, 6.63], [-6.09, 5.48, 7.67], [-14.21, 1.08, 7.41], [-5.99, 7.81, 7.42], [-8.11, 8.63, 7.47], [-7.39, 2.65, 7.78], [-8.26, 6.3, 7.86], [-3.75, 5.42, 8.21], [-6.21, 3.13, 8.84], [-1.72, 2.62, 8.78], [-2.46, 6.11, 8.93], [-1.85, 0.14, 9.11], [-4.22, 0.94, 9.23], [-9.67, 7.7, 9.34], [-3.92, 3.39, 9.62], [-2.1, 5.21, 10.23], [-5.68, 5.25, 10.27], [-7.49, 3.4, 10.99], [-6.06, 7.77, 11.12], [-0.67, 1.0, 11.15], [-5.44, 0.08, 11.17], [-5.89, 6.2, 11.54], [-5.29, 2.57, 11.6], [-2.82, 3.19, 11.86], [-7.14, 5.59, 12.4], [-4.66, 6.22, 12.65], [-4.1, 2.63, 12.71], [-4.57, 8.69, 13.06], [-9.31, 7.8, 13.07], [-3.9, 1.05, 13.12], [-2.47, 5.37, 13.28], [-4.34, 3.58, 13.98], [-7.84, 3.58, 14.02], [-5.97, 5.37, 14.72], [-0.39, 1.05, 14.88], [-5.81, 7.8, 14.93], [-8.07, 8.69, 14.94], [-7.6, 2.63, 15.29], [-8.17, 6.22, 15.34], [-3.64, 5.59, 15.59], [-6.34, 3.2, 16.15], [-1.8, 2.58, 16.4], [-2.37, 6.17, 16.46], [-1.9, 0.1, 16.81], [-4.17, 0.99, 16.82], [-9.58, 7.74, 16.87], [-4.0, 3.42, 17.03], [-2.13, 5.21, 17.73], [-5.64, 5.21, 17.77], [-7.51, 3.42, 18.47], [-6.07, 7.74, 18.63], [-0.66, 0.99, 18.68], [-5.41, 0.1, 18.69], [-5.88, 6.17, 19.04], [-5.31, 2.58, 19.09], [-2.83, 3.2, 19.34], [-7.13, 5.51, 19.92], [-4.67, 6.24, 20.15], [-4.09, 2.62, 20.2], [-4.57, 8.73, 20.62], [-9.34, 7.86, 20.6], [-3.91, 1.05, 20.62], [-2.49, 5.43, 20.77], [-4.3, 3.62, 21.45], [-8.33, 3.64, 22.19], [-6.03, 5.42, 22.2], [-0.45, 1.11, 22.44], [-5.75, 7.77, 22.47], [-8.08, 8.78, 22.53], [-7.49, 2.67, 23.2], [-8.19, 6.39, 22.85], [-3.7, 5.71, 22.99], [-6.06, 3.39, 23.53], [-1.23, 2.31, 24.6], [-2.43, 6.29, 23.87], [-4.84, 8.75, 24.38], [-3.72, 1.17, 23.86], [-9.61, 7.76, 24.54], [-3.55, 3.37, 24.01], [-2.25, 5.26, 25.08], [-14.3, 3.74, 6.63], [-13.11, 5.48, 7.67], [-7.19, 1.08, 7.41], [-13.0, 7.81, 7.42], [-15.13, 8.63, 7.47], [-14.4, 2.65, 7.78], [-15.27, 6.3, 7.86], [-10.76, 5.42, 8.21], [-13.22, 3.13, 8.84], [-8.73, 2.62, 8.78], [-9.47, 6.11, 8.93], [-8.86, 0.14, 9.11], [-11.23, 0.94, 9.23], [-2.66, 7.7, 9.34], [-10.93, 3.39, 9.62], [-9.12, 5.21, 10.23], [-12.69, 5.25, 10.27], [-14.5, 3.4, 10.99], [-13.08, 7.77, 11.12], [-7.68, 1.0, 11.15], [-12.45, 0.08, 11.17], [-12.9, 6.2, 11.54], [-12.31, 2.57, 11.6], [-9.83, 3.19, 11.86], [-14.15, 5.59, 12.4], [-11.68, 6.22, 12.65], [-11.11, 2.63, 12.71], [-11.58, 8.69, 13.06], [-16.33, 7.8, 13.07], [-10.91, 1.05, 13.12], [-9.48, 5.37, 13.28], [-11.35, 3.58, 13.98], [-14.85, 3.58, 14.02], [-12.98, 5.37, 14.72], [-7.41, 1.05, 14.88], [-12.82, 7.8, 14.93], [-15.08, 8.69, 14.94], [-14.61, 2.63, 15.29], [-15.18, 6.22, 15.34], [-10.65, 5.59, 15.59], [-13.35, 3.2, 16.15], [-8.82, 2.58, 16.4], [-9.38, 6.17, 16.46], [-8.91, 0.1, 16.81], [-11.18, 0.99, 16.82], [-16.59, 7.74, 16.87], [-11.01, 3.42, 17.03], [-9.14, 5.21, 17.73], [-12.65, 5.21, 17.77], [-14.52, 3.42, 18.47], [-13.09, 7.74, 18.63], [-7.67, 0.99, 18.68], [-12.42, 0.1, 18.69], [-12.89, 6.17, 19.04], [-12.32, 2.58, 19.09], [-9.84, 3.2, 19.34], [-14.13, 5.49, 19.93], [-11.7, 6.26, 20.17], [-11.1, 2.63, 20.2], [-11.59, 8.76, 20.67], [-16.32, 7.85, 20.59], [-10.94, 1.05, 20.58], [-9.52, 5.44, 20.8], [-11.31, 3.65, 21.42], [-1.31, 3.65, 22.25], [-13.03, 5.4, 22.24], [-7.36, 1.14, 22.55], [-12.72, 7.68, 22.54], [-12.16, 0.01, 22.53], [-14.49, 2.6, 23.15], [-15.21, 6.36, 22.79], [-10.66, 5.73, 23.05], [-13.0, 3.13, 23.46], [-8.31, 2.39, 24.61], [-9.38, 6.23, 23.97], [-8.9, 0.01, 24.4], [-10.46, 1.26, 23.38], [-2.65, 7.83, 24.31], [-10.59, 3.36, 23.95], [-9.16, 5.07, 25.05], [-10.94, 5.51, 46.36], [-2.67, 5.93, 47.14], [-15.3, 6.44, 44.74], [-12.99, 4.77, 44.65], [-11.35, 5.35, 42.39], [-2.78, 5.89, 42.38], [-15.24, 6.48, 40.1], [-12.95, 4.82, 40.1], [-11.35, 5.35, 37.82], [-2.78, 5.89, 37.82], [-15.24, 6.48, 35.54], [-12.95, 4.82, 35.54], [-11.35, 5.35, 33.26], [-2.78, 5.89, 33.25], [-15.24, 6.48, 30.97], [-12.95, 4.82, 30.97], [-11.34, 5.42, 28.72], [-2.85, 5.85, 28.81], [-15.21, 6.45, 26.68], [-12.73, 5.19, 26.23], [-9.45, 1.12, 46.36], [-1.19, 1.54, 47.14], [-13.81, 2.04, 44.74], [-11.51, 0.37, 44.65], [-9.87, 0.95, 42.39], [-1.3, 1.49, 42.38], [-13.76, 2.09, 40.1], [-11.47, 0.42, 40.1], [-9.87, 0.95, 37.82], [-1.3, 1.49, 37.82], [-13.76, 2.09, 35.54], [-11.47, 0.42, 35.54], [-9.87, 0.95, 33.26], [-1.3, 1.49, 33.25], [-13.76, 2.09, 30.97], [-11.47, 0.42, 30.97], [-9.94, 1.04, 28.66], [-1.23, 1.55, 28.57], [-13.74, 2.57, 26.34], [-11.63, 0.49, 26.47], [-4.66, 7.71, 46.36], [-10.42, 8.13, 47.14], [-9.02, 8.63, 44.74], [-6.72, 6.97, 44.65], [-5.08, 7.55, 42.39], [-10.53, 8.09, 42.38], [-8.97, 8.68, 40.1], [-6.68, 7.01, 40.1], [-5.08, 7.55, 37.82], [-10.53, 8.09, 37.82], [-8.97, 8.68, 35.54], [-6.68, 7.01, 35.54], [-5.08, 7.55, 33.26], [-10.53, 8.09, 33.25], [-8.97, 8.68, 30.97], [-6.68, 7.01, 30.97], [-5.08, 7.62, 28.7], [-10.56, 8.13, 28.64], [-8.59, 8.39, 26.59], [-6.41, 6.67, 26.38], [-3.18, 3.31, 46.36], [-8.94, 3.74, 47.14], [-7.54, 4.24, 44.74], [-5.24, 2.57, 44.65], [-3.6, 3.15, 42.39], [-9.05, 3.69, 42.38], [-7.49, 4.29, 40.1], [-5.2, 2.62, 40.1], [-3.6, 3.15, 37.82], [-9.05, 3.69, 37.82], [-7.49, 4.29, 35.54], [-5.2, 2.62, 35.54], [-3.6, 3.15, 33.26], [-9.05, 3.69, 33.25], [-7.49, 4.29, 30.97], [-5.2, 2.62, 30.97], [-3.57, 3.11, 28.72], [-9.09, 3.72, 28.69], [-7.61, 3.98, 26.26], [-5.28, 2.4, 26.66]], "largest_force_eV_per_A": 0.05}, "notes_on_the_results": {"warnings": ["The joined cell has rearranged, moving an atom of O in La₂SiO₅ by 1.2 Å, and another search could end elsewhere."]}, "run_times": ["structure search with the learned potential PET-MAD and D3 (240 atoms): 536 s on 16 vCPUs (AMD EPYC).", "r²SCAN+rVV10 potentials and edges of a bulk crystal in our DFT code, 2 runs (4 to 32 atoms): 4 to 19 s each on 16 vCPUs (AMD EPYC, Intel Xeon).", "HSE06 band edges of a bulk crystal in our DFT code (32 atoms): 12 s on 60 vCPUs (AMD EPYC).", "HSE06 band edges of a bulk crystal in our DFT code (4 atoms): 8 s on 16 vCPUs (AMD EPYC).", "r²SCAN+rVV10 relaxation of a slab in our DFT code, 5 runs (80 to 240 atoms): 305 to 3,379 s each on 16 vCPUs (AMD EPYC, Intel Xeon).", "r²SCAN+rVV10 single point of a slab in our DFT code, 2 runs (240 atoms): 333 to 642 s each on 60 vCPUs (Intel Xeon).", "r²SCAN+rVV10 single point of a slab in our DFT code, 3 runs (80 to 160 atoms): 170 to 219 s each on 16 vCPUs (Intel Xeon)."]}